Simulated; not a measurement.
{"series": "Sb clusters on W(110)", "what_changes": "the number of atoms", "about": "These values are gathered from the members' own records, and the series may have further members that aren't given here. A pair of members is compared in the methods that have both. The methods disagree on it if two put it in opposite orders, each by more than any stated margin, and it's otherwise too close to tell if one is within that margin. Signs are counted likewise. A percentage is null where the mean size is within the margin. Agreement between methods doesn't show that they're right.", "quantities": [{"quantity": "binding of the last atom, against a lone adatom, in eV", "methods_and_checks": ["Slab DFT in our DFT code, on the lowest flat and heaped clusters that a search with learned potentials and DFT found. Each semilocal method relaxed those, and any hybrid's or VASP's values are single points. A positive binding is a gain. One that breaks or much stretches a bond of the slab counts as reacted, and is used only where no other was found, or where most clusters react. A cluster is heaped if an atom sits on top of others, or stands over 1.2 Å above one and clearly further from the slab, so an upright one counts. Any other is called flat, and can be tilted, puckered or even three-dimensional. Either may be a saddle. This method missed our own marks against measurements. In r²SCAN+rVV10, dimers' binding on metals had a median error of 47% (0.09 eV; always guessing the measured median gives 34%), too strong in 6 of 14, with the right sign in 10 of 11 changes over 0.1 eV. Lone atoms' binding, nearly all on metals, had a median error of 26% (0.53 eV; always guessing the measured median gives 15%), too strong in 21 of 26, with the right sign in 48 of 62 changes over 0.1 eV. Whether the flat cluster of six is the lower gave the observed wetting in 50 of 59 pairs, and wrongly said 'wets' in 9 and 'does not wet' in 0, while guessing that metals alone are wetted gets 50. No nitride, silica or passivated face was among these. The search can miss a form's lowest cluster, and the slab, its mesh or a sheet's cell can be too small. A search of twice the effort from another seed, on 25 random pairs whose surface mostly stays intact, ended over 0.1 eV lower for 8 of 129 structures and as much higher for 1 (by at most 1.2 eV, or 11% of that one's binding against free atoms). It found 6 forms that the first hadn't, and missed 3. With a denser mesh (and a metal one layer thicker) or a wider sheet, the binding per atom of 12 clusters of four against free atoms moved by at most 0.09 eV (2%). Heaped less flat moved by at most 0.11 eV (10% of its mean size), but for one case whose new search missed the lowest heap, by 2.0 eV."], "members": [{"member": "2 atoms", "r²SCAN+rVV10": -0.23, "RPBE": -0.22, "PBEsol": -0.18}, {"member": "3 atoms", "r²SCAN+rVV10": -0.28, "RPBE": -0.27, "PBEsol": -0.22}, {"member": "4 atoms", "note": "Its own record lists doubts.", "r²SCAN+rVV10": -0.27, "RPBE": -0.27, "PBEsol": -0.22}, {"member": "5 atoms", "note": "Its own record lists doubts.", "r²SCAN+rVV10": -0.18, "RPBE": -0.16, "PBEsol": -0.06}, {"member": "6 atoms", "note": "Its own record lists doubts.", "r²SCAN+rVV10": -0.1, "RPBE": -0.1, "PBEsol": -0.03}], "agreement": {"margin": 0.05, "all methods": {"on_each_member's_sign": {"agree": 4, "disagree": 0, "too_close_to_tell": 1}, "on_each_pair's_order": {"agree": 5, "disagree": 0, "too_close_to_tell": 5}}, "RPBE against r²SCAN+rVV10": {"on_each_member's_sign": {"agree": 5, "disagree": 0}, "on_each_pair's_order": {"agree": 6, "disagree": 0, "too_close_to_tell": 4}, "mean_difference": 0.008, "mean_absolute_difference_as_percent_of_the_mean_size": 3.8, "mean_absolute_difference_in_changes_between_members_as_percent_of_their_mean_size": 11.1}, "PBEsol against r²SCAN+rVV10": {"on_each_member's_sign": {"agree": 4, "disagree": 0, "too_close_to_tell": 1}, "on_each_pair's_order": {"agree": 5, "disagree": 0, "too_close_to_tell": 5}, "mean_difference": 0.07, "mean_absolute_difference_as_percent_of_the_mean_size": 33.0, "mean_absolute_difference_in_changes_between_members_as_percent_of_their_mean_size": 35.6}}}]}